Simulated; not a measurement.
{"series": "Wet etching by HF with H₃O⁺, with 3 further water molecules: Zn(OH)(H₂O)₂ bound to a metal through O", "what_changes": "the group that leaves", "about": "These values are gathered from the members' own records, and the series may have further members that aren't given here. A pair of members is compared in the methods that have both. The methods disagree on it if two put it in opposite orders, each by more than any stated margin, and it's otherwise too close to tell if one is within that margin. Signs are counted likewise. A percentage is null where the mean size is within the margin. Agreement between methods doesn't show that they're right.", "quantities": [{"quantity": "the free-energy barrier at 25 °C, in kJ/mol, as the largest rise from the separate reactants, their complex or an intermediate", "methods_and_checks": ["Each cluster is a free molecule, whose name gives the bond that breaks after a dash, or as atoms 1 and 2 of its SMILES, and one step's rate isn't a film's etch rate. The functionals' values are def2-TZVPD single points by PySCF 2.15.1, in SMD water unless another continuum is named, on B3LYP-D4's structures, which a learned potential proposed, and with B3LYP-D4's vibrations. Any CCSD(T) is Psi4 1.11's DLPNO, with MP2's correction to the basis limit and ωB97M-V's solvation. The separate reactants are the cluster alone, and the etchant with its waters, each at 1 mol/L but for water, which is pure. Every method's barrier is along the path whose top is the lowest found by ωB97M-V, though it may start from a minimum beside that path, and every method's highest free energy is on that same path, which needn't be the lowest by the other methods. These calculations missed their check against measurements. ωB97M-V's barriers are 13 kJ/mol (17%) off on average for molecules in water, and order 49 of 53 clearly different pairs rightly, but its differences are about as far off as the measured ones are large. Against films' etch rates it's 27 kJ/mol (30%) off for Si, Ge and their compounds, and 44 (54%) too low for metals' oxides. It orders only 24 of 35 clear pairs of films rightly, and wrongly makes nitride faster than silica in dilute HF, and Ge slower than Si in H₂O₂.", "A metal starts with at most four neighbours here, fewer than it has in many solids, and so may react far more easily than its film. Its levels include its uptake of water, which is taken to be fast, so they aren't like for like with a nonmetal's. It can take up only the case's own few waters, which it shares with any second metal, so it may still have too few.", "The etchant's parts start together, and the cost of bringing them together from a dilute bath is left out."], "members": [{"member": "Zn(OH)(H₂O)₂–OIn(OH)₂(H₂O)", "note": "Binding first. Its zero leaves out the coming together of HF and H₃O⁺ from a dilute bath, whose free energy is +21 kJ/mol by ωB97M-V at 1 mol/L, from three waters round each. The cluster's form has OH(In) and OH(In)(Zn) in place of the named form's O(In)(Zn) and OH₂(In), since none was found that is clearly lower by ωB97M-V.", "ωB97M-V": 34.8, "r²SCAN-D4": 29.7, "ωB97M-V in C-PCM": 37.7}, {"member": "Zn(OH)(H₂O)₂–OGa(OH)₂(H₂O)", "note": "Binding first. Its zero leaves out the coming together of HF and H₃O⁺ from a dilute bath, whose free energy is +21 kJ/mol by ωB97M-V at 1 mol/L, from three waters round each. The cluster's form has OH(Ga) and OH(Ga)(Zn) in place of the named form's O(Ga)(Zn) and OH₂(Ga), since none was found that is clearly lower by ωB97M-V.", "ωB97M-V": 31.1, "PBE0-D3(BJ)": 29.1, "r²SCAN-D4": 30.4, "LC-ωPBE-D3(BJ)": 31.8, "ωB97M-V in C-PCM": 30.3}, {"member": "Zn(OH)(H₂O)₂–OZn(OH)(H₂O)₂", "note": "Binding first. Its zero leaves out the coming together of HF and H₃O⁺ from a dilute bath, whose free energy is +21 kJ/mol by ωB97M-V at 1 mol/L, from three waters round each. The cluster's form has OH(Zn) and OH(Zn)(Zn) in place of the named form's O(Zn)(Zn) and OH₂(Zn), since none was found that is clearly lower by ωB97M-V.", "ωB97M-V": 33.8, "PBE0-D3(BJ)": 37.4, "r²SCAN-D4": 32.5, "LC-ωPBE-D3(BJ)": 36.9, "ωB97M-V in C-PCM": 34.7}, {"member": "Zn(OH)(H₂O)₂–OSn(OH)₃", "note": "Binding first. Its zero leaves out the coming together of HF and H₃O⁺ from a dilute bath, whose free energy is +21 kJ/mol by ωB97M-V at 1 mol/L, from three waters round each.", "ωB97M-V": 45.3, "PBE0-D3(BJ)": 30.0, "r²SCAN-D4": 38.2, "LC-ωPBE-D3(BJ)": 38.2, "ωB97M-V in C-PCM": 54.4}]}, {"quantity": "the path's highest free energy above the separate reactants at 25 °C, in kJ/mol", "methods_and_checks": ["Each cluster is a free molecule, whose name gives the bond that breaks after a dash, or as atoms 1 and 2 of its SMILES, and one step's rate isn't a film's etch rate. The functionals' values are def2-TZVPD single points by PySCF 2.15.1, in SMD water unless another continuum is named, on B3LYP-D4's structures, which a learned potential proposed, and with B3LYP-D4's vibrations. Any CCSD(T) is Psi4 1.11's DLPNO, with MP2's correction to the basis limit and ωB97M-V's solvation. The separate reactants are the cluster alone, and the etchant with its waters, each at 1 mol/L but for water, which is pure. Every method's barrier is along the path whose top is the lowest found by ωB97M-V, though it may start from a minimum beside that path, and every method's highest free energy is on that same path, which needn't be the lowest by the other methods. These calculations missed their check against measurements. ωB97M-V's barriers are 13 kJ/mol (17%) off on average for molecules in water, and order 49 of 53 clearly different pairs rightly, but its differences are about as far off as the measured ones are large. Against films' etch rates it's 27 kJ/mol (30%) off for Si, Ge and their compounds, and 44 (54%) too low for metals' oxides. It orders only 24 of 35 clear pairs of films rightly, and wrongly makes nitride faster than silica in dilute HF, and Ge slower than Si in H₂O₂.", "A metal starts with at most four neighbours here, fewer than it has in many solids, and so may react far more easily than its film. Its levels include its uptake of water, which is taken to be fast, so they aren't like for like with a nonmetal's. It can take up only the case's own few waters, which it shares with any second metal, so it may still have too few.", "The etchant's parts start together, and the cost of bringing them together from a dilute bath is left out."], "members": [{"member": "Zn(OH)(H₂O)₂–OIn(OH)₂(H₂O)", "ωB97M-V": -83.8, "r²SCAN-D4": -82.1, "ωB97M-V in C-PCM": -104.6}, {"member": "Zn(OH)(H₂O)₂–OGa(OH)₂(H₂O)", "ωB97M-V": -58.5, "PBE0-D3(BJ)": -45.7, "r²SCAN-D4": -53.3, "LC-ωPBE-D3(BJ)": -44.6, "ωB97M-V in C-PCM": -70.6}, {"member": "Zn(OH)(H₂O)₂–OZn(OH)(H₂O)₂", "ωB97M-V": -80.8, "PBE0-D3(BJ)": -60.4, "r²SCAN-D4": -72.5, "LC-ωPBE-D3(BJ)": -60.6, "ωB97M-V in C-PCM": -103.1}, {"member": "Zn(OH)(H₂O)₂–OSn(OH)₃", "ωB97M-V": -124.7, "PBE0-D3(BJ)": -110.1, "r²SCAN-D4": -125.7, "LC-ωPBE-D3(BJ)": -116.0, "ωB97M-V in C-PCM": -136.3}]}]}